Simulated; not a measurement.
{"series": "Pairs of Zn on a site of Ga with a defect on a site of O in β-Ga2O3, at the charge 0", "what_changes": "the partner", "about": "These values are gathered from the members' own records, and the series may have further members that aren't given here. A pair of members is compared in the methods that have both. The methods disagree on it if two put it in opposite orders, each by more than any stated margin, and it's otherwise too close to tell if one is within that margin. Signs are counted likewise. A percentage is null where the mean size is within the margin. Agreement between methods doesn't show that they're right.", "quantities": [{"quantity": "the relaxation volume, in Å³", "methods_and_checks": ["Plane-wave PAW DFT, from supercells' stresses, with each method on its own lattice. Against measurements, and as a share of their mean size, HSE06 missed the volumes of 12 dopants in Si, Ge, GaAs and diamond by 20% on average, the pressure shifts of 16 levels in Si, Ge, GaAs and InP by 19%, and the traceless dipoles of 6 defects in Si and diamond by 26%, with every clear sign right. Most of those levels' shifts are largely the band's own. No other host was checked, and so no oxide or nitride."], "members": [{"member": "C on a site of O", "HSE06": 8.1, "DD-r²SCAN": 7.8, "r²SCAN": 7.5}, {"member": "Cl on a site of O", "HSE06": 11.0, "DD-r²SCAN": 10.8, "r²SCAN": 10.9, "HSEsol": 10.5}, {"member": "F on a site of O", "HSE06": 3.1, "DD-r²SCAN": 2.8, "r²SCAN": 2.8, "HSEsol": 2.8}, {"member": "N on a site of O", "HSE06": 5.9, "DD-r²SCAN": 5.9, "r²SCAN": 5.8}], "agreement": {"margin": 0.7, "all methods": {"on_each_member's_sign": {"agree": 4, "disagree": 0}, "on_each_pair's_order": {"agree": 6, "disagree": 0}}, "DD-r²SCAN against HSE06": {"on_each_member's_sign": {"agree": 4, "disagree": 0}, "on_each_pair's_order": {"agree": 6, "disagree": 0}, "mean_difference": -0.2, "mean_absolute_difference_as_percent_of_the_mean_size": 2.8, "mean_absolute_difference_in_changes_between_members_as_percent_of_their_mean_size": 3.9}, "r²SCAN against HSE06": {"on_each_member's_sign": {"agree": 4, "disagree": 0}, "on_each_pair's_order": {"agree": 6, "disagree": 0}, "mean_difference": -0.275, "mean_absolute_difference_as_percent_of_the_mean_size": 3.9, "mean_absolute_difference_in_changes_between_members_as_percent_of_their_mean_size": 6.6}, "HSEsol against HSE06": {"on_each_member's_sign": {"agree": 2, "disagree": 0}, "on_each_pair's_order": {"agree": 1, "disagree": 0}, "mean_difference": -0.4, "mean_absolute_difference_as_percent_of_the_mean_size": 5.7, "mean_absolute_difference_in_changes_between_members_as_percent_of_their_mean_size": 2.5}}}]}